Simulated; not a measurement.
{"formula": "La2AuZn16", "space_group": "R3m", "property": "Bader charges", "method": {"name": "r²SCAN, with Bader's analysis of the density", "program": "our DFT code", "known_error": "In our tests on over 100 crystals, our DFT code's and VASP's mean charges of an element differed by 0.01 e in the median, and by about 0.3 e at most, in perchlorates, where our DFT code's match a calculation with all the electrons."}, "notes": ["Sites are numbered by element in the order of the structure's list, and are given only where an element's atoms differ by 0.05 e or more.", "A Bader charge is not an oxidation state: in a salt it's usually smaller, and in an alloy it also counts how the atoms share the space.", "Our own script averages the atoms' charges, and gives any maximum of the density on a bond between two like atoms of a non-metal or metalloid to those atoms.", "Electrons between the atoms, as in an electride, count as an atom's unless the density has a maximum there.", "The values leave out spin–orbit coupling."], "values": {"mean_charges_e": {"La": 1.41, "Au": -0.96, "Zn": -0.12}, "charges_of_unlike_sites_e": {"Zn1": 0.01, "Zn2": -0.13, "Zn3": -0.04, "Zn4": -0.2, "Zn5": -0.13}, "mean_basin_volumes_Å3": {"La": 22.2, "Au": 21.7, "Zn": 15.4}}, "structure": {"cell": {"a": 9.04, "c": 13.242}, "sites": [["La", "3a", 0, 0, 0], ["La", "3a", 0, 0, 0.3231], ["Au", "3a", 0, 0, 0.5608], ["Zn", "3a", 0, 0, 0.7632], ["Zn", "9b", 0.1636, 0.8364, 0.1511], ["Zn", "9b", 0.1677, 0.8323, 0.4946], ["Zn", "9b", 0.169, 0.831, 0.8396], ["Zn", "18c", 0.0448, 0.378, 0.3279]], "relaxed_in": "r²SCAN", "starting_structure": "a guess, made by putting other elements into a known structure and scaling its cell"}, "ground_state": {"method": "r²SCAN", "program": "our DFT code", "energy_above_hull_meV_per_atom": 5, "magnetic_order": "none"}, "run_times": {"this_property": ["Our DFT code, r²SCAN single point with Bader charges (19 atoms, 400 k-points): 41 s on 16 vCPUs (AMD EPYC)."]}}